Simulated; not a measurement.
{"series": "Pairs of Mg on a site of In with a defect on a site of In in bixbyite In2O3, at the charge +2", "what_changes": "the partner", "about": "These values are gathered from the members' own records, and the series may have further members that aren't given here. A pair of members is compared in the methods that have both. The methods disagree on it if two put it in opposite orders, each by more than any stated margin, and it's otherwise too close to tell if one is within that margin. Signs are counted likewise. A percentage is null where the mean size is within the margin. Agreement between methods doesn't show that they're right.", "quantities": [{"quantity": "the relaxation volume with the Fermi level tied to the conduction band's edge, in Å³", "methods_and_checks": ["Plane-wave PAW DFT, from supercells' stresses, with each method on its own lattice. Against measurements, and as a share of their mean size, HSE06 missed the volumes of 12 dopants in Si, Ge, GaAs and diamond by 20% on average, the pressure shifts of 16 levels in Si, Ge, GaAs and InP by 19%, and the traceless dipoles of 6 defects in Si and diamond by 26%, with every clear sign right. Most of those levels' shifts are largely the band's own. No other host was checked, and so no oxide or nitride."], "members": [{"member": "Mo on a site of In", "HSE06": 6.2, "DD-r²SCAN": 5.5, "r²SCAN": 4.8}, {"member": "W on a site of In", "HSE06": 6.2, "DD-r²SCAN": 5.7, "r²SCAN": 4.9}], "agreement": {"margin": 0.7, "all methods": {"on_each_member's_sign": {"agree": 2, "disagree": 0}, "on_each_pair's_order": {"agree": 0, "disagree": 0, "too_close_to_tell": 1}}, "DD-r²SCAN against HSE06": {"on_each_member's_sign": {"agree": 2, "disagree": 0}, "on_each_pair's_order": {"agree": 0, "disagree": 0, "too_close_to_tell": 1}, "mean_difference": -0.6, "mean_absolute_difference_as_percent_of_the_mean_size": 9.7, "mean_absolute_difference_in_changes_between_members_as_percent_of_their_mean_size": null}, "r²SCAN against HSE06": {"on_each_member's_sign": {"agree": 2, "disagree": 0}, "on_each_pair's_order": {"agree": 0, "disagree": 0, "too_close_to_tell": 1}, "mean_difference": -1.35, "mean_absolute_difference_as_percent_of_the_mean_size": 21.8, "mean_absolute_difference_in_changes_between_members_as_percent_of_their_mean_size": null}}}]}